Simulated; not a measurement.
{"series": "Adsorption of the hydrides of Si, P, S and Cl on TiN(111), with a full layer of F in the places of the next N", "what_changes": "the element", "about": "These values are gathered from the members' own records, and the series may have further members that aren't given here. A pair of members is compared in the methods that have both. The methods disagree on it if two put it in opposite orders, each by more than any stated margin, and it's otherwise too close to tell if one is within that margin. Signs are counted likewise. A percentage is null where the mean size is within the margin. Agreement between methods doesn't show that they're right.", "quantities": [{"quantity": "adsorption energy, in eV", "methods_and_checks": ["Plane-wave PAW DFT, with one adsorbate in a periodic slab's cell. A learned potential proposed the poses, r²SCAN+rVV10 relaxed the best, and the other functionals took its lowest structure, which they relaxed again on metals and left as it was elsewhere, so another form may be lower in them. Each value is for the lowest structure found in which the adsorbate stays whole, counted from the clean slab and the free adsorbate, and is negative for binding. A member that reacted in every start, or in effect in its lowest structure, is missing. Reactions weren't searched for and no barrier was calculated, so a member with no remark on a lower product may be only metastable too. Members can also differ in their cell, as each one's coverage shows, and unlike surfaces in their slab's thickness and in how fully they're ended."], "members": [{"member": "SiH4", "note": "1.1 per nm²; no bond to the surface; its class is unchecked against measurements", "r²SCAN+rVV10": -0.19, "rev-vdW-DF2": -0.17, "vdW-DF2": -0.19}, {"member": "PH3", "note": "1.1 per nm²; no bond to the surface; its class is unchecked against measurements", "r²SCAN+rVV10": -0.17, "rev-vdW-DF2": -0.15, "vdW-DF2": -0.17}, {"member": "H2S", "note": "1.1 per nm²; no bond to the surface; its class is unchecked against measurements", "r²SCAN+rVV10": -0.16, "rev-vdW-DF2": -0.13, "vdW-DF2": -0.16}, {"member": "HCl", "note": "1.1 per nm²; hydrogen-bonded; its class is unchecked against measurements", "r²SCAN+rVV10": -0.15, "rev-vdW-DF2": -0.12, "vdW-DF2": -0.15}], "agreement": {"margin": 0.05, "all methods": {"on_each_member's_sign": {"agree": 4, "disagree": 0}, "on_each_pair's_order": {"agree": 0, "disagree": 0, "too_close_to_tell": 6}}, "rev-vdW-DF2 against r²SCAN+rVV10": {"on_each_member's_sign": {"agree": 4, "disagree": 0}, "on_each_pair's_order": {"agree": 0, "disagree": 0, "too_close_to_tell": 6}, "mean_difference": 0.025, "mean_absolute_difference_as_percent_of_the_mean_size": 14.9, "mean_absolute_difference_in_changes_between_members_as_percent_of_their_mean_size": null}, "vdW-DF2 against r²SCAN+rVV10": {"on_each_member's_sign": {"agree": 4, "disagree": 0}, "on_each_pair's_order": {"agree": 0, "disagree": 0, "too_close_to_tell": 6}, "mean_difference": 0.0, "mean_absolute_difference_as_percent_of_the_mean_size": 0.0, "mean_absolute_difference_in_changes_between_members_as_percent_of_their_mean_size": null}}}]}